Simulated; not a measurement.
{"material": "Pna2₁ CdP₂(100) on P-4m2 AlInP₂(112) [zincblende (110)]", "family": "junctions of semiconductors and insulators", "design": {"substrate": "AlInP2", "film": "CdP2", "fit": 1}, "method": "One abrupt interface between two stoichiometric slabs in vacuum, at 0 K, with the film strained to the substrate. Indices are on the axes of each space group's standard setting. Each crystal was relaxed beforehand in r²SCAN+rVV10 in VASP. The learned potential PET-MAD ranked its faces and endings, and with D3 chose the arrangement, and but for magnetic metals and some other magnets set the film's thinning and inner displacements and each slab's far face, which DFT holds as they are. r²SCAN+rVV10 in our DFT code (PAW, 480 eV, dipole correction) relaxed up to 6 Å on each side of the interface, and the same atoms of each slab alone, for up to three pairs of endings. The values are those of the pair with the highest work of separation less the cost of its two cuts, which is the potential's less what the bare slabs gain in DFT. Band edges are those of the unstrained bulk crystals in HSE06, plus any spin–orbit shift from r²SCAN in VASP, lined up by the atoms' potentials in each slab's middle, and followed to the interface along any field there.", "check_against_measurements": {"summary": "The valence offsets were compared with published measurements on 103 pairs, whatever face was measured, and the conduction offsets on 40, many of them derived from measured gaps. They were 0.91 and 0.93 eV off (root mean square). Half of the valence offsets were within 0.38 eV, but 19 missed by over 1 eV, and the worst by 3.9 eV. Sorted afterwards, those with a face that is said to be made neutral by a partly filled plane, or with a warning of a field, did no better than predicting no change, and those with a gap of over 6 eV were about 1.2 eV off. The work and the dipole are unchecked. About a fifth of the library was added after this comparison: most of its magnets, ordered alloys and semimetals, every crystal of over 24 atoms, and those with Pr, Nd or a noble gas.", "properties": {"valence offset": {"bar": "missed, with a mean error in a change of 0.92 eV, against a bar of 0.35 and 1.76 for predicting no change", "least_change_taken_as_resolved": "0.95 eV"}, "conduction offset": {"bar": "missed, with a mean error in a change of 0.70 eV, against a bar of 0.35 and 1.42 for predicting no change", "least_change_taken_as_resolved": "0.95 eV"}}}, "warnings": ["AlInP₂ is a small ordered cell, which stands for a crystal whose mixed atoms are usually disordered. Its gap and band edges may differ from a random one's by a few tenths of an eV.", "Nothing tests how far the two crystals would react in time, or whether this interface could be grown. Other faces, endings or oxygen contents can give very different values."], "substrate": {"formula": "AlInP2", "space_group": "P-4m2", "lattice_lengths_A": [4.0, 4.0, 5.688], "face": "(112)", "cells_in_the_ending": 1, "outer_planes_before_relaxing": "AlInP₂, AlInP₂ at 2.1 Å", "on_the_relaxed_bare_face": "each element's outermost atom lies at a depth of 0.0 Å for P, 0.7 Å for In and 0.8 Å for Al", "hse06_gap_eV": 2.19, "r2scan_rvv10_gap_without_spin_orbit_coupling_eV": 1.84, "spin_orbit_coupling_included": true, "bare_ionisation_energy_eV": 5.84, "bare_electron_affinity_eV": 3.65}, "film": {"formula": "CdP2", "space_group": "Pna2_1", "lattice_lengths_A": [9.919, 5.402, 5.17], "face": "(100)", "cells_in_the_ending": 1, "outer_planes_before_relaxing": "Cd, P at 0.3 Å, P₂ at 1.5 Å, P at 2.7 Å", "on_the_relaxed_bare_face": "each element's outermost atom lies at a depth of 0.0 Å for P and 0.4 Å for Cd", "note": "The lattice lengths are the unstrained crystal's, and the bare levels the strained film's.", "hse06_gap_eV": 2.12, "r2scan_rvv10_gap_without_spin_orbit_coupling_eV": 1.6, "spin_orbit_coupling_included": true, "bare_ionisation_energy_eV": 5.19, "bare_electron_affinity_eV": 3.07}, "fit": "3 cells of CdP₂(100) on 2 of AlInP₂(112), with [010] along [1-10], in 90.7 Å² and 144 atoms; the film is strained by +4.7% and +3.4% in the plane and −3.6% along its normal", "values": {"valence_offset_eV": -0.02, "conduction_offset_eV": -0.09, "work_of_separation_J_per_m2": 1.03, "shortest_distance_across_A": 2.5, "interface_dipole_eV": -0.67, "alignment": "between types I and II, as the two valence edges are nearly level"}, "standard_errors": {}, "definitions": {"valence_offset_eV": "The film's valence edge less the substrate's.", "conduction_offset_eV": "The film's conduction edge less the substrate's.", "work_of_separation_J_per_m2": "The energy to part the interface into two relaxed slabs, with the film still strained.", "shortest_distance_across_A": "The shortest distance between an atom of the substrate and one of the film.", "interface_dipole_eV": "How far joining raises the film's levels against the substrate's, from where a common vacuum level puts them."}, "search": ["the learned potential PET-MAD, with D3's dispersion, relaxed 32 placings, and has a work of separation of 1.05 J/m² for this one", "AlInP₂ ends, before relaxing and in one cell of its face, in AlInP₂, AlInP₂ at 2.1 Å", "CdP₂ ends, before relaxing and in one cell of its face, in Cd, P at 0.3 Å, P₂ at 1.5 Å, P at 2.7 Å", "AlInP₂'s indices are on its ordered cell's axes, and its (112) is the (110) face of its parent zincblende"], "other_endings": [], "bonding": "shortest distance across 2.50 Å (Cd–P, the film's atom first); contacts within 1.17 times their covalent radii and 0.7 Å of both atoms' shortest: Cd–P 3.3 per nm² at 2.50–2.58 Å, P–Al 2.2 per nm² at 2.51–2.53 Å, P–In 1.1 per nm² at 2.60 Å", "structure": {"cell_A": [[5.656, 0.0, 0.0], [0.0, 16.043, 0.0], [0.0, 0.0, 50.4]], "symbols": "P In Al P P In Al P P In Al P P In Al P P In Al P P In Al P P In Al P P In Al P P In Al P P In Al P P In Al P P In Al P P In Al P P In Al P P In Al P P In Al P P In Al P P In Al P Cd P P P P Cd Cd P P P P Cd Cd P P P P Cd Cd P P P P Cd Cd P P P P Cd Cd P P P P Cd Cd P P P P Cd Cd P P P P Cd Cd P P P P Cd Cd P P P P Cd Cd P P P P Cd Cd P P P P Cd", "substrate_atoms": 72, "positions_from_the_learned_potential_A": [[4.18, 5.84, 7.56], [5.26, 7.99, 8.24], [5.23, 3.91, 8.29], [3.98, 2.04, 7.73], [1.39, 3.85, 9.76], [2.83, 5.94, 9.74], [2.82, 1.95, 9.79], [1.42, 0.02, 9.96], [4.22, 1.86, 11.74], [5.63, 3.96, 11.88], [5.64, 7.96, 11.87], [4.2, 6.05, 11.91], [1.41, 7.88, 13.76], [2.83, 1.95, 13.85], [2.83, 5.96, 13.85], [1.41, 4.05, 13.94], [4.24, 5.88, 15.77], [5.66, 7.98, 15.86], [-0.0, 3.97, 15.86], [4.24, 2.05, 15.95], [1.41, 3.89, 17.77], [2.83, 5.98, 17.86], [2.83, 1.97, 17.86], [1.41, 0.06, 17.95], [4.25, 1.91, 19.76], [0.03, 3.99, 19.89], [0.02, 7.99, 19.91], [4.25, 6.08, 19.98], [1.45, 7.9, 21.87], [2.89, 2.0, 21.88], [2.87, 5.96, 21.94], [1.44, 4.05, 22.0], [4.26, 5.75, 23.85], [5.4, 0.02, 23.41], [5.62, 3.74, 23.85], [4.1, 1.98, 24.1], [4.18, 13.87, 7.56], [5.26, 16.01, 8.24], [5.23, 11.93, 8.29], [3.98, 10.06, 7.73], [1.39, 11.87, 9.76], [2.83, 13.96, 9.74], [2.82, 9.97, 9.79], [1.42, 8.04, 9.96], [4.22, 9.88, 11.74], [5.63, 11.98, 11.88], [5.64, 15.98, 11.87], [4.2, 14.07, 11.91], [1.41, 15.9, 13.76], [2.83, 9.97, 13.85], [2.83, 13.98, 13.85], [1.41, 12.07, 13.94], [4.24, 13.9, 15.77], [5.66, 16.0, 15.86], [-0.0, 11.99, 15.86], [4.24, 10.07, 15.95], [1.41, 11.91, 17.77], [2.83, 14.0, 17.86], [2.83, 9.99, 17.86], [1.41, 8.08, 17.95], [4.22, 9.89, 19.79], [5.65, 11.96, 19.88], [5.62, 16.03, 19.79], [4.26, 14.08, 19.91], [1.45, 15.96, 21.64], [2.84, 10.04, 21.92], [2.76, 14.01, 21.73], [1.37, 12.13, 22.02], [3.99, 14.03, 23.7], [5.59, 7.92, 23.93], [5.55, 12.31, 23.92], [4.4, 10.21, 23.9], [0.03, 1.87, 42.47], [3.8, 0.16, 42.84], [2.36, 1.25, 41.63], [4.73, 4.02, 41.42], [3.15, 2.95, 40.37], [1.29, 4.74, 40.1], [4.1, 2.08, 38.19], [0.34, 0.28, 37.92], [1.95, 1.29, 36.84], [5.14, 3.96, 36.7], [1.07, 2.95, 35.61], [2.97, 4.74, 35.35], [0.14, 2.07, 33.4], [3.89, 0.28, 33.14], [2.31, 1.29, 32.05], [4.77, 3.97, 31.92], [3.18, 2.95, 30.83], [1.27, 4.75, 30.56], [4.03, 2.01, 28.52], [0.38, 0.25, 28.22], [1.9, 1.24, 26.98], [5.19, 3.99, 27.22], [1.14, 3.24, 25.99], [3.08, 4.95, 25.93], [0.03, 12.56, 42.47], [3.8, 10.85, 42.84], [2.36, 11.95, 41.63], [4.73, 14.72, 41.42], [3.15, 13.65, 40.37], [1.29, 15.43, 40.1], [4.1, 12.78, 38.19], [0.34, 10.97, 37.92], [1.95, 11.99, 36.84], [5.14, 14.66, 36.7], [1.07, 13.64, 35.61], [2.97, 15.43, 35.35], [0.14, 12.76, 33.4], [3.89, 10.97, 33.14], [2.31, 11.98, 32.05], [4.77, 14.66, 31.92], [3.18, 13.64, 30.83], [1.27, 15.45, 30.56], [4.07, 12.82, 28.62], [0.31, 11.03, 28.46], [1.88, 12.0, 27.32], [5.08, 14.62, 27.07], [0.91, 13.44, 25.94], [2.88, 15.23, 25.69], [0.03, 7.22, 42.47], [3.8, 5.5, 42.84], [2.36, 6.6, 41.63], [4.73, 9.37, 41.42], [3.15, 8.3, 40.37], [1.29, 10.08, 40.1], [4.1, 7.43, 38.19], [0.34, 5.62, 37.92], [1.95, 6.64, 36.84], [5.14, 9.31, 36.7], [1.07, 8.3, 35.61], [2.97, 10.09, 35.35], [0.14, 7.41, 33.4], [3.89, 5.63, 33.14], [2.31, 6.64, 32.05], [4.77, 9.32, 31.92], [3.18, 8.3, 30.83], [1.27, 10.1, 30.56], [4.12, 7.4, 28.7], [0.34, 5.67, 28.44], [1.92, 6.71, 27.41], [5.13, 9.33, 27.33], [1.08, 8.38, 26.22], [2.99, 10.14, 25.95]], "relaxed_positions_A": [[4.18, 5.84, 7.56], [5.26, 7.99, 8.24], [5.23, 3.91, 8.29], [3.98, 2.04, 7.73], [1.39, 3.85, 9.76], [2.83, 5.94, 9.74], [2.82, 1.95, 9.79], [1.42, 0.02, 9.96], [4.22, 1.86, 11.74], [5.63, 3.96, 11.88], [5.64, 7.96, 11.87], [4.2, 6.05, 11.91], [1.41, 7.88, 13.76], [2.83, 1.95, 13.85], [2.83, 5.96, 13.85], [1.41, 4.05, 13.94], [4.24, 5.88, 15.77], [5.66, 7.98, 15.86], [0.0, 3.97, 15.86], [4.24, 2.05, 15.95], [1.41, 3.89, 17.77], [2.83, 5.98, 17.86], [2.83, 1.97, 17.86], [1.41, 0.06, 17.95], [4.24, 1.91, 19.76], [0.03, 3.99, 19.89], [0.03, 7.99, 19.92], [4.25, 6.07, 19.98], [1.45, 7.9, 21.88], [2.89, 2.0, 21.9], [2.87, 5.96, 21.94], [1.44, 4.05, 22.01], [4.26, 5.77, 23.85], [5.41, 0.03, 23.44], [5.61, 3.75, 23.85], [4.1, 1.99, 24.13], [4.18, 13.87, 7.56], [5.26, 16.01, 8.24], [5.23, 11.93, 8.29], [3.98, 10.06, 7.73], [1.39, 11.87, 9.76], [2.83, 13.96, 9.74], [2.82, 9.97, 9.79], [1.42, 8.04, 9.96], [4.22, 9.88, 11.74], [5.63, 11.98, 11.88], [5.64, 15.98, 11.87], [4.2, 14.07, 11.91], [1.41, 15.9, 13.76], [2.83, 9.97, 13.85], [2.83, 13.98, 13.85], [1.41, 12.07, 13.94], [4.24, 13.9, 15.77], [5.66, 16.0, 15.86], [0.0, 11.99, 15.86], [4.24, 10.07, 15.95], [1.41, 11.91, 17.77], [2.83, 14.0, 17.86], [2.83, 9.99, 17.86], [1.41, 8.08, 17.95], [4.22, 9.89, 19.79], [5.65, 11.96, 19.89], [5.62, 16.04, 19.8], [4.26, 14.09, 19.91], [1.45, 15.97, 21.64], [2.84, 10.05, 21.92], [2.76, 14.01, 21.73], [1.37, 12.14, 22.03], [3.98, 14.05, 23.7], [5.59, 7.94, 23.94], [5.53, 12.32, 23.92], [4.4, 10.22, 23.9], [0.03, 1.84, 42.52], [3.81, 0.13, 42.88], [2.36, 1.23, 41.67], [4.74, 4.0, 41.46], [3.16, 2.92, 40.42], [1.3, 4.71, 40.15], [4.11, 2.06, 38.23], [0.35, 0.25, 37.96], [1.95, 1.27, 36.89], [5.14, 3.94, 36.74], [1.07, 2.92, 35.66], [2.97, 4.71, 35.4], [0.14, 2.04, 33.45], [3.9, 0.25, 33.19], [2.31, 1.26, 32.1], [4.78, 3.94, 31.96], [3.18, 2.92, 30.88], [1.28, 4.73, 30.61], [4.05, 2.02, 28.55], [0.38, 0.24, 28.24], [1.91, 1.25, 27.0], [5.18, 4.0, 27.21], [1.15, 3.22, 25.99], [3.07, 4.97, 25.93], [0.03, 12.54, 42.52], [3.81, 10.82, 42.88], [2.36, 11.92, 41.67], [4.74, 14.69, 41.46], [3.16, 13.62, 40.42], [1.3, 15.41, 40.15], [4.11, 12.75, 38.23], [0.35, 10.95, 37.96], [1.95, 11.96, 36.89], [5.14, 14.63, 36.74], [1.07, 13.62, 35.66], [2.97, 15.41, 35.4], [0.14, 12.74, 33.45], [3.9, 10.95, 33.19], [2.31, 11.96, 32.1], [4.78, 14.64, 31.96], [3.18, 13.62, 30.88], [1.28, 15.42, 30.61], [4.08, 12.8, 28.66], [0.32, 11.0, 28.48], [1.88, 12.0, 27.34], [5.06, 14.61, 27.1], [0.89, 13.42, 25.96], [2.86, 15.24, 25.7], [0.03, 7.19, 42.52], [3.81, 5.48, 42.88], [2.36, 6.58, 41.67], [4.74, 9.35, 41.46], [3.16, 8.27, 40.42], [1.3, 10.06, 40.15], [4.11, 7.41, 38.23], [0.35, 5.6, 37.96], [1.95, 6.61, 36.89], [5.14, 9.29, 36.74], [1.07, 8.27, 35.66], [2.97, 10.06, 35.4], [0.14, 7.39, 33.45], [3.9, 5.6, 33.19], [2.31, 6.61, 32.1], [4.78, 9.29, 31.96], [3.18, 8.27, 30.88], [1.28, 10.07, 30.61], [4.15, 7.4, 28.74], [0.34, 5.63, 28.46], [1.93, 6.71, 27.44], [5.13, 9.32, 27.33], [1.09, 8.36, 26.23], [2.99, 10.12, 25.96]], "largest_force_eV_per_A": 0.042}, "run_times": ["structure search with the learned potential PET-MAD and D3 (144 atoms): 400 s on 16 vCPUs (AMD EPYC).", "r²SCAN+rVV10 potentials and edges of a bulk crystal in our DFT code, 2 runs (4 to 12 atoms): 5 to 7 s each on 16 vCPUs (AMD EPYC).", "HSE06 band edges of a bulk crystal in our DFT code, 2 runs (4 to 12 atoms): 7 to 13 s each on 16 vCPUs (AMD EPYC).", "r²SCAN+rVV10 relaxation of a slab in our DFT code, 3 runs (72 to 144 atoms): 128 to 327 s each on 16 vCPUs (Intel Xeon).", "r²SCAN+rVV10 single point of a slab in our DFT code, 3 runs (72 to 144 atoms): 62 to 158 s each on 16 vCPUs (AMD EPYC, Intel Xeon)."]}